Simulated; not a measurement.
{"material": "Aem2 Ta₃S₂(010) on P6₃mc AlN(11-20)", "family": "metals on semiconductors and insulators", "design": {"substrate": "AlN", "film": "Ta3S2", "fit": 1}, "method": "One abrupt interface between two stoichiometric slabs in vacuum, at 0 K, with the film strained to the substrate. Indices are on the axes of each space group's standard setting. Each crystal was relaxed beforehand in r²SCAN+rVV10 in VASP. The learned potential PET-MAD ranked its faces and endings, and with D3 chose the arrangement, and but for magnetic metals and some other magnets set the film's thinning and inner displacements and each slab's far face, which DFT holds as they are. r²SCAN+rVV10 in our DFT code (PAW, 480 eV, dipole correction) relaxed up to 6 Å on each side of the interface, and the same atoms of each slab alone, for up to three pairs of endings. The values are those of the pair with the highest work of separation less the cost of its two cuts, which is the potential's less what the bare slabs gain in DFT. Band edges are those of the unstrained bulk crystals in HSE06, plus any spin–orbit shift from r²SCAN in VASP, lined up by the atoms' potentials in each slab's middle, and followed to the interface along any field there.", "check_against_measurements": {"summary": "The barriers were compared with published measurements on 249 pairs, whatever face was measured and with a pair's two barriers related by its measured gap, and were 0.45 eV off for electrons and 0.53 for holes (root mean square), with the largest misses on wide gaps. Their differences between two substrates under one metal beat predicting none, though for electrons only narrowly without the gaps of over 5 eV, but those between two metals on one substrate didn't: they were 0.44 eV off against 0.38, though 70% of those measured at 0.2 eV or more had the right sign. The works were compared with those of 62 pairs, mostly from liquid drops on ceramics or glass and then raised by 28% (the median by which the solid metals' calculated surface energies exceed their liquids' measured surface tensions), and were 0.76 J/m² too high on average, most of all on nitrides, SiC and diamond, and their differences were worse than predicting none (1.04 against 0.54 J/m²). The dipole is unchecked. Where two metals' barriers were calculated to differ by 0.65 eV or more, the measured difference was typically a third of that, so a ranking of metals is the calculation's, and may not hold in real contacts. The 25 electron barriers that were calculated at 0.6 eV or less, with 1.5 eV or more for holes, were 0.5 eV too low on average. About a fifth of the library was added after this comparison: most of its magnets, ordered alloys and semimetals, every crystal of over 24 atoms, and those with Pr, Nd or a noble gas. Eleven electron barriers with those metals, seven of them Cr's, were then 0.77 eV off, or 0.43 without Cr on BN, which was 2.2 eV too low. Three more were stopped unfinished.", "properties": {"electron barrier": {"bar": "missed, with an error in a change of substrate of 0.63 eV, against a bar of 0.40 and 1.31 for predicting no change", "least_change_taken_as_resolved": "0.65 eV"}, "hole barrier": {"bar": "missed, with an error in a change of substrate of 0.80 eV, against a bar of 0.40 and 1.71 for predicting no change", "least_change_taken_as_resolved": "0.8 eV"}}, "failed": {"a barrier's change between two metals on one substrate": "an error of 0.44 eV, against a bar of 0.40 and 0.38 for predicting no change", "work of separation": "an error in a change of 1.04 J/m², against a bar of 0.45 and 0.54 for predicting no change"}}, "known_limit": "Against measurements of liquid metals on crystals with a gap, this method's works of separation did worse than predicting no change. They are those of ideal, clean faces, and can be many times the measured ones, above all on diamond, SiC and nitrides.", "warnings": ["Nothing tests how far the two crystals would react in time, or whether this interface could be grown. Other faces, endings or oxygen contents can give very different values."], "substrate": {"formula": "AlN", "space_group": "P6_3mc", "lattice_lengths_A": [3.102, 3.102, 4.972], "face": "(11-20)", "cells_in_the_ending": 1, "outer_planes_before_relaxing": "Al₂N₂, Al₂N₂ at 1.6 Å", "on_the_relaxed_bare_face": "each element's outermost atom lies at a depth of 0.0 Å for N and 0.2 Å for Al", "hse06_gap_eV": 5.64, "r2scan_rvv10_gap_without_spin_orbit_coupling_eV": 4.88, "spin_orbit_coupling_included": false, "bare_ionisation_energy_eV": 6.85, "bare_electron_affinity_eV": 1.2}, "film": {"formula": "Ta3S2", "space_group": "Aem2", "lattice_lengths_A": [7.476, 17.226, 5.619], "face": "(010)", "cells_in_the_ending": 1, "outer_planes_before_relaxing": "S₂, Ta₂S₂ at 1.2 Å, Ta₂ at 2.2 Å", "on_the_relaxed_bare_face": "each element's outermost atom lies at a depth of 0.0 Å for S and 1.3 Å for Ta", "note": "The lattice lengths are the unstrained crystal's, and the bare levels the strained film's.", "bare_work_function_eV": 4.93}, "fit": "2 cells of Ta₃S₂(010) on 3 of AlN(11-20), with [001] along [1-100], in 80.1 Å² and 224 atoms; the film is strained by −0.2% and −4.4% in the plane and +2.4% along its normal", "values": {"electron_barrier_eV": 3.92, "hole_barrier_eV": 1.73, "work_of_separation_J_per_m2": 0.36, "shortest_distance_across_A": 2.56, "interface_dipole_eV": -0.19}, "standard_errors": {}, "definitions": {"electron_barrier_eV": "The substrate's conduction edge less the Fermi level.", "hole_barrier_eV": "The Fermi level less the substrate's valence edge.", "work_of_separation_J_per_m2": "The energy to part the interface into two relaxed slabs, with the film still strained.", "shortest_distance_across_A": "The shortest distance between an atom of the substrate and one of the film.", "interface_dipole_eV": "How far joining raises the film's levels against the substrate's, from where a common vacuum level puts them."}, "search": ["the learned potential PET-MAD, with D3's dispersion, relaxed 32 placings, and has a work of separation of 0.51 J/m² for this one", "AlN ends, before relaxing and in one cell of its face, in Al₂N₂, Al₂N₂ at 1.6 Å", "Ta₃S₂ ends, before relaxing and in one cell of its face, in S₂, Ta₂S₂ at 1.2 Å, Ta₂ at 2.2 Å"], "other_endings": [], "bonding": "shortest distance across 2.56 Å (S–Al, the film's atom first); contacts within 1.17 times their covalent radii and 0.7 Å of both atoms' shortest: S–Al 2.5 per nm² at 2.56–2.59 Å", "structure": {"cell_A": [[0.0, 5.372, 0.0], [-14.915, 0.0, 0.0], [0.0, 0.0, 50.4]], "symbols": "Al Al N N Al Al N N Al Al N N Al Al N N Al Al N N Al Al N N Al Al N N Al Al N N Al Al N N Al Al N N Al Al N N Al Al N N Al Al N N Al Al N N Al Al N N Al Al N N Al Al N N Al Al N N Al Al N N Al Al N N Al Al N N Al Al N N Al Al N N Al Al N N Al Al N N Al Al N N Al Al N N Al Al N N Al Al N N Al Al N N Al Al N N Al Al N N Al Al N N Al Al N N Al Al N N Al Al N N S S Ta Ta S S Ta Ta Ta Ta Ta Ta Ta Ta S S Ta Ta S S S S Ta Ta S S Ta Ta Ta Ta Ta Ta Ta Ta S S Ta Ta S S S S Ta Ta S S Ta Ta Ta Ta Ta Ta Ta Ta S S Ta Ta S S S S Ta Ta S S Ta Ta Ta Ta Ta Ta Ta Ta S S Ta Ta S S", "substrate_atoms": 144, "positions_from_the_learned_potential_A": [[-5.07, 0.73, 7.6], [-7.56, 4.64, 7.6], [-6.84, 0.9, 7.43], [-9.32, 4.48, 7.43], [-4.97, 3.57, 8.91], [-7.46, 1.8, 8.91], [-6.87, 3.58, 8.95], [-9.35, 1.79, 8.95], [-4.98, 0.89, 10.52], [-7.47, 4.48, 10.52], [-6.88, 0.91, 10.5], [-9.37, 4.47, 10.5], [-4.98, 3.58, 12.06], [-7.47, 1.79, 12.06], [-6.88, 3.58, 12.06], [-9.36, 1.79, 12.06], [-4.98, 0.9, 13.61], [-7.47, 4.48, 13.61], [-6.88, 0.9, 13.61], [-9.36, 4.48, 13.61], [-4.98, 3.58, 15.16], [-7.47, 1.79, 15.16], [-6.88, 3.58, 15.16], [-9.36, 1.79, 15.16], [-4.98, 0.9, 16.71], [-7.47, 4.48, 16.71], [-6.88, 0.9, 16.71], [-9.36, 4.48, 16.71], [-4.98, 3.58, 18.26], [-7.47, 1.79, 18.26], [-6.88, 3.58, 18.26], [-9.36, 1.79, 18.26], [-4.97, 0.89, 19.82], [-7.45, 4.48, 19.8], [-6.87, 0.89, 19.8], [-9.35, 4.48, 19.79], [-4.96, 3.57, 21.38], [-7.45, 1.8, 21.33], [-6.87, 3.58, 21.35], [-9.36, 1.8, 21.32], [-4.96, 0.88, 22.97], [-7.43, 4.48, 22.93], [-6.85, 0.89, 22.89], [-9.33, 4.51, 22.85], [-5.07, 3.47, 24.42], [-7.51, 1.95, 24.23], [-6.88, 3.59, 24.44], [-9.29, 1.82, 24.33], [-0.1, 0.73, 7.6], [-2.59, 4.64, 7.6], [-1.86, 0.9, 7.43], [-4.35, 4.48, 7.43], [-14.91, 3.57, 8.91], [-2.48, 1.8, 8.91], [-1.89, 3.58, 8.95], [-4.38, 1.79, 8.95], [-0.01, 0.89, 10.52], [-2.49, 4.48, 10.52], [-1.91, 0.91, 10.5], [-4.39, 4.47, 10.5], [-0.01, 3.58, 12.06], [-2.49, 1.79, 12.06], [-1.9, 3.58, 12.06], [-4.39, 1.79, 12.06], [-0.01, 0.9, 13.61], [-2.49, 4.48, 13.61], [-1.91, 0.9, 13.61], [-4.39, 4.48, 13.61], [-0.01, 3.58, 15.16], [-2.49, 1.79, 15.16], [-1.91, 3.58, 15.16], [-4.39, 1.79, 15.16], [-0.01, 0.9, 16.71], [-2.49, 4.48, 16.71], [-1.91, 0.9, 16.71], [-4.39, 4.48, 16.71], [-0.01, 3.58, 18.26], [-2.49, 1.79, 18.26], [-1.91, 3.58, 18.26], [-4.39, 1.79, 18.26], [-0.02, 0.9, 19.81], [-2.5, 4.47, 19.83], [-1.91, 0.9, 19.82], [-4.39, 4.47, 19.82], [-0.03, 3.58, 21.36], [-2.49, 1.78, 21.4], [-1.92, 3.59, 21.39], [-4.39, 1.77, 21.38], [-0.02, 0.89, 22.98], [-2.51, 4.47, 23.01], [-1.91, 0.89, 22.98], [-4.39, 4.46, 22.96], [-0.12, 3.42, 24.29], [-2.59, 1.87, 24.45], [-1.88, 3.56, 24.5], [-4.4, 1.77, 24.48], [-10.05, 0.73, 7.6], [-12.53, 4.64, 7.6], [-11.81, 0.9, 7.43], [-14.29, 4.48, 7.43], [-9.94, 3.57, 8.91], [-12.43, 1.8, 8.91], [-11.84, 3.58, 8.95], [-14.32, 1.79, 8.95], [-9.95, 0.89, 10.52], [-12.44, 4.48, 10.52], [-11.85, 0.91, 10.5], [-14.34, 4.47, 10.5], [-9.95, 3.58, 12.06], [-12.44, 1.79, 12.06], [-11.85, 3.58, 12.06], [-14.33, 1.79, 12.06], [-9.95, 0.9, 13.61], [-12.44, 4.48, 13.61], [-11.85, 0.9, 13.61], [-14.34, 4.48, 13.61], [-9.95, 3.58, 15.16], [-12.44, 1.79, 15.16], [-11.85, 3.58, 15.16], [-14.34, 1.79, 15.16], [-9.95, 0.9, 16.71], [-12.44, 4.48, 16.71], [-11.85, 0.9, 16.71], [-14.34, 4.48, 16.71], [-9.95, 3.58, 18.26], [-12.44, 1.79, 18.26], [-11.85, 3.58, 18.26], [-14.34, 1.79, 18.26], [-9.95, 0.89, 19.79], [-12.45, 4.48, 19.79], [-11.85, 0.89, 19.8], [-14.35, 4.48, 19.81], [-9.95, 3.58, 21.3], [-12.45, 1.8, 21.32], [-11.86, 3.59, 21.32], [-14.35, 1.78, 21.37], [-9.94, 0.89, 22.88], [-12.44, 4.49, 22.88], [-11.83, 0.88, 22.88], [-14.33, 4.48, 22.93], [-9.99, 3.45, 24.17], [-12.52, 1.94, 24.21], [-11.76, 3.56, 24.29], [-14.27, 1.81, 24.45], [-9.63, 3.71, 42.97], [-4.54, 1.03, 42.97], [-10.07, 1.7, 41.64], [-4.1, 4.39, 41.65], [-7.76, 1.1, 41.66], [-6.4, 3.79, 41.65], [-8.69, 4.38, 40.71], [-5.48, 1.69, 40.7], [-10.79, 3.0, 39.23], [-3.38, 0.31, 39.23], [-8.21, 1.62, 39.26], [-5.94, 4.3, 39.26], [-5.46, 1.71, 37.8], [-8.71, 4.38, 37.81], [-6.42, 3.79, 36.9], [-7.72, 1.07, 36.91], [-4.1, 4.41, 36.77], [-10.03, 1.7, 36.78], [-4.64, 1.09, 35.58], [-9.51, 3.76, 35.58], [-9.51, 1.07, 34.11], [-4.65, 3.77, 34.12], [-10.03, 4.38, 32.92], [-4.11, 1.72, 32.93], [-7.72, 3.76, 32.78], [-6.42, 1.1, 32.79], [-8.71, 1.7, 31.89], [-5.47, 4.39, 31.9], [-10.79, 0.31, 30.5], [-3.39, 3.01, 30.43], [-8.2, 4.3, 30.43], [-5.95, 1.61, 30.41], [-5.5, 4.4, 28.98], [-8.68, 1.68, 29.0], [-6.41, 1.12, 28.0], [-7.76, 3.77, 28.03], [-4.1, 1.73, 27.95], [-10.07, 4.37, 28.12], [-4.55, 3.88, 26.74], [-9.68, 0.98, 26.8], [-2.17, 3.71, 42.97], [-12.0, 1.03, 42.97], [-2.61, 1.7, 41.64], [-11.56, 4.39, 41.65], [-0.3, 1.1, 41.66], [-13.86, 3.79, 41.65], [-1.23, 4.38, 40.71], [-12.94, 1.69, 40.7], [-3.33, 3.0, 39.23], [-10.84, 0.31, 39.23], [-0.75, 1.62, 39.26], [-13.4, 4.3, 39.26], [-12.92, 1.71, 37.8], [-1.25, 4.38, 37.81], [-13.88, 3.79, 36.9], [-0.27, 1.07, 36.91], [-11.56, 4.41, 36.77], [-2.57, 1.7, 36.78], [-12.1, 1.09, 35.58], [-2.05, 3.76, 35.58], [-2.05, 1.07, 34.11], [-12.11, 3.77, 34.12], [-2.58, 4.38, 32.92], [-11.56, 1.72, 32.93], [-0.27, 3.76, 32.78], [-13.88, 1.1, 32.79], [-1.25, 1.7, 31.89], [-12.92, 4.39, 31.9], [-3.33, 0.33, 30.43], [-10.83, 2.99, 30.5], [-0.76, 4.29, 30.42], [-13.43, 1.63, 30.44], [-12.95, 4.37, 29.04], [-1.22, 1.69, 28.97], [-13.87, 1.07, 28.04], [-0.27, 3.76, 28.01], [-11.57, 1.7, 28.11], [-2.56, 4.39, 28.0], [-12.0, 3.7, 26.85], [-2.08, 1.04, 26.69]], "relaxed_positions_A": [[-5.07, 0.73, 7.6], [-7.56, 4.64, 7.6], [-6.84, 0.9, 7.43], [-9.32, 4.48, 7.43], [-4.97, 3.57, 8.91], [-7.46, 1.8, 8.91], [-6.87, 3.58, 8.95], [-9.35, 1.79, 8.95], [-4.98, 0.89, 10.52], [-7.47, 4.48, 10.52], [-6.88, 0.91, 10.5], [-9.37, 4.47, 10.5], [-4.98, 3.58, 12.06], [-7.47, 1.79, 12.06], [-6.88, 3.58, 12.06], [-9.36, 1.79, 12.06], [-4.98, 0.9, 13.61], [-7.47, 4.48, 13.61], [-6.88, 0.9, 13.61], [-9.36, 4.48, 13.61], [-4.98, 3.58, 15.16], [-7.47, 1.79, 15.16], [-6.88, 3.58, 15.16], [-9.36, 1.79, 15.16], [-4.98, 0.9, 16.71], [-7.47, 4.48, 16.71], [-6.88, 0.9, 16.71], [-9.36, 4.48, 16.71], [-4.98, 3.58, 18.26], [-7.47, 1.79, 18.26], [-6.88, 3.58, 18.26], [-9.36, 1.79, 18.26], [-4.96, 0.89, 19.82], [-7.45, 4.48, 19.81], [-6.86, 0.9, 19.8], [-9.35, 4.48, 19.79], [-4.96, 3.57, 21.39], [-7.45, 1.8, 21.33], [-6.86, 3.59, 21.36], [-9.35, 1.79, 21.32], [-4.95, 0.88, 22.98], [-7.43, 4.49, 22.94], [-6.84, 0.89, 22.89], [-9.32, 4.5, 22.85], [-5.07, 3.47, 24.42], [-7.52, 1.95, 24.24], [-6.86, 3.6, 24.45], [-9.29, 1.81, 24.34], [-0.1, 0.73, 7.6], [-2.59, 4.64, 7.6], [-1.86, 0.9, 7.43], [-4.35, 4.48, 7.43], [-14.91, 3.57, 8.91], [-2.48, 1.8, 8.91], [-1.89, 3.58, 8.95], [-4.38, 1.79, 8.95], [-0.01, 0.89, 10.52], [-2.49, 4.48, 10.52], [-1.91, 0.91, 10.5], [-4.39, 4.47, 10.5], [-0.01, 3.58, 12.06], [-2.49, 1.79, 12.06], [-1.9, 3.58, 12.06], [-4.39, 1.79, 12.06], [-0.01, 0.9, 13.61], [-2.49, 4.48, 13.61], [-1.91, 0.9, 13.61], [-4.39, 4.48, 13.61], [-0.01, 3.58, 15.16], [-2.49, 1.79, 15.16], [-1.91, 3.58, 15.16], [-4.39, 1.79, 15.16], [-0.01, 0.9, 16.71], [-2.49, 4.48, 16.71], [-1.91, 0.9, 16.71], [-4.39, 4.48, 16.71], [-0.01, 3.58, 18.26], [-2.49, 1.79, 18.26], [-1.91, 3.58, 18.26], [-4.39, 1.79, 18.26], [-0.02, 0.9, 19.82], [-2.49, 4.47, 19.83], [-1.91, 0.9, 19.83], [-4.39, 4.47, 19.82], [-0.02, 3.57, 21.36], [-2.49, 1.79, 21.4], [-1.91, 3.59, 21.4], [-4.38, 1.77, 21.39], [-0.01, 0.87, 22.99], [-2.49, 4.47, 23.02], [-1.9, 0.89, 23.0], [-4.38, 4.46, 22.98], [-0.09, 3.41, 24.3], [-2.58, 1.89, 24.46], [-1.86, 3.56, 24.52], [-4.38, 1.79, 24.49], [-10.05, 0.73, 7.6], [-12.53, 4.64, 7.6], [-11.81, 0.9, 7.43], [-14.29, 4.48, 7.43], [-9.94, 3.57, 8.91], [-12.43, 1.8, 8.91], [-11.84, 3.58, 8.95], [-14.32, 1.79, 8.95], [-9.95, 0.89, 10.52], [-12.44, 4.48, 10.52], [-11.85, 0.91, 10.5], [-14.34, 4.47, 10.5], [-9.95, 3.58, 12.06], [-12.44, 1.79, 12.06], [-11.85, 3.58, 12.06], [-14.33, 1.79, 12.06], [-9.95, 0.9, 13.61], [-12.44, 4.48, 13.61], [-11.85, 0.9, 13.61], [-14.34, 4.48, 13.61], [-9.95, 3.58, 15.16], [-12.44, 1.79, 15.16], [-11.85, 3.58, 15.16], [-14.34, 1.79, 15.16], [-9.95, 0.9, 16.71], [-12.44, 4.48, 16.71], [-11.85, 0.9, 16.71], [-14.34, 4.48, 16.71], [-9.95, 3.58, 18.26], [-12.44, 1.79, 18.26], [-11.85, 3.58, 18.26], [-14.34, 1.79, 18.26], [-9.95, 0.89, 19.79], [-12.45, 4.48, 19.79], [-11.85, 0.89, 19.8], [-14.34, 4.47, 19.82], [-9.95, 3.58, 21.31], [-12.45, 1.79, 21.32], [-11.85, 3.58, 21.32], [-14.35, 1.78, 21.38], [-9.93, 0.88, 22.89], [-12.43, 4.48, 22.9], [-11.83, 0.88, 22.87], [-14.33, 4.47, 22.93], [-9.99, 3.44, 24.18], [-12.5, 1.94, 24.22], [-11.76, 3.56, 24.32], [-14.26, 1.78, 24.47], [-9.69, 3.73, 43.2], [-4.6, 1.05, 43.2], [-10.13, 1.72, 41.87], [-4.16, 4.41, 41.87], [-7.82, 1.12, 41.88], [-6.46, 3.81, 41.88], [-8.75, 4.4, 40.94], [-5.54, 1.71, 40.93], [-10.85, 3.02, 39.45], [-3.44, 0.34, 39.45], [-8.27, 1.64, 39.48], [-6.0, 4.32, 39.48], [-5.52, 1.73, 38.02], [-8.77, 4.4, 38.04], [-6.48, 3.81, 37.13], [-7.78, 1.09, 37.13], [-4.16, 4.43, 37.0], [-10.09, 1.72, 37.01], [-4.7, 1.11, 35.8], [-9.57, 3.78, 35.81], [-9.57, 1.09, 34.34], [-4.71, 3.79, 34.34], [-10.09, 4.4, 33.14], [-4.17, 1.74, 33.15], [-7.78, 3.78, 33.01], [-6.48, 1.12, 33.01], [-8.77, 1.72, 32.12], [-5.53, 4.41, 32.12], [-10.85, 0.37, 30.71], [-3.44, 3.06, 30.65], [-8.28, 4.3, 30.66], [-6.0, 1.62, 30.64], [-5.52, 4.41, 29.18], [-8.78, 1.71, 29.2], [-6.49, 1.1, 28.24], [-7.81, 3.78, 28.26], [-4.17, 1.73, 28.18], [-10.13, 4.39, 28.3], [-4.6, 3.81, 26.91], [-9.74, 1.01, 26.98], [-2.23, 3.73, 43.2], [-12.06, 1.05, 43.2], [-2.67, 1.72, 41.87], [-11.62, 4.41, 41.87], [-0.36, 1.12, 41.88], [-13.92, 3.81, 41.88], [-1.29, 4.4, 40.94], [-13.0, 1.71, 40.93], [-3.39, 3.02, 39.45], [-10.9, 0.34, 39.45], [-0.81, 1.64, 39.48], [-13.46, 4.32, 39.48], [-12.98, 1.73, 38.02], [-1.31, 4.4, 38.04], [-13.94, 3.81, 37.13], [-0.33, 1.09, 37.13], [-11.62, 4.43, 37.0], [-2.63, 1.72, 37.01], [-12.16, 1.11, 35.8], [-2.11, 3.78, 35.81], [-2.11, 1.09, 34.34], [-12.16, 3.79, 34.34], [-2.64, 4.4, 33.14], [-11.62, 1.74, 33.15], [-0.33, 3.78, 33.01], [-13.94, 1.12, 33.01], [-1.31, 1.72, 32.12], [-12.98, 4.41, 32.12], [-3.39, 0.37, 30.66], [-10.89, 3.05, 30.71], [-0.83, 4.3, 30.64], [-13.46, 1.63, 30.67], [-12.98, 4.4, 29.24], [-1.31, 1.72, 29.18], [-13.95, 1.09, 28.28], [-0.33, 3.77, 28.25], [-11.64, 1.72, 28.29], [-2.63, 4.41, 28.2], [-12.08, 3.76, 27.03], [-2.18, 1.07, 26.88]], "largest_force_eV_per_A": 0.06}, "run_times": ["structure search with the learned potential PET-MAD and D3 (224 atoms): 529 s on 16 vCPUs (AMD EPYC).", "r²SCAN+rVV10 potentials and edges of a bulk crystal in our DFT code (4 atoms): 4 s on 16 vCPUs (AMD EPYC).", "HSE06 band edges of a bulk crystal in our DFT code (4 atoms): 8 s on 16 vCPUs (Intel Xeon).", "r²SCAN+rVV10 relaxation of a slab in our DFT code, 3 runs (80 to 224 atoms): 96 to 1,208 s each on 16 vCPUs (AMD EPYC).", "r²SCAN+rVV10 single point of a slab in our DFT code, 3 runs (80 to 224 atoms): 67 to 392 s each on 16 vCPUs (AMD EPYC, Intel Xeon)."]}